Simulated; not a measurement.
{"material": "R-3m Sb(01-15) on R-3 ZnPtF₆(12-32)", "family": "metals on semiconductors and insulators", "design": {"substrate": "ZnPtF6", "film": "Sb", "fit": 1}, "method": "One abrupt interface between two stoichiometric slabs in vacuum, at 0 K, with the film strained to the substrate. Indices are on the axes of each space group's standard setting. Each crystal was relaxed beforehand in r²SCAN+rVV10 in VASP. The learned potential PET-MAD ranked its faces and endings, and with D3 chose the arrangement, and but for magnetic metals and some other magnets set the film's thinning and inner displacements and each slab's far face, which DFT holds as they are. r²SCAN+rVV10 in our DFT code (PAW, 480 eV, dipole correction) relaxed up to 6 Å on each side of the interface, and the same atoms of each slab alone, for up to three pairs of endings. The values are those of the pair with the highest work of separation less the cost of its two cuts, which is the potential's less what the bare slabs gain in DFT. Band edges are those of the unstrained bulk crystals in HSE06, plus any spin–orbit shift from r²SCAN in VASP, lined up by the atoms' potentials in each slab's middle, and followed to the interface along any field there.", "check_against_measurements": {"summary": "The barriers were compared with published measurements on 249 pairs, whatever face was measured and with a pair's two barriers related by its measured gap, and were 0.45 eV off for electrons and 0.53 for holes (root mean square), with the largest misses on wide gaps. Their differences between two substrates under one metal beat predicting none, though for electrons only narrowly without the gaps of over 5 eV, but those between two metals on one substrate didn't: they were 0.44 eV off against 0.38, though 70% of those measured at 0.2 eV or more had the right sign. The works were compared with those of 62 pairs, mostly from liquid drops on ceramics or glass and then raised by 28% (the median by which the solid metals' calculated surface energies exceed their liquids' measured surface tensions), and were 0.76 J/m² too high on average, most of all on nitrides, SiC and diamond, and their differences were worse than predicting none (1.04 against 0.54 J/m²). The dipole is unchecked. Where two metals' barriers were calculated to differ by 0.65 eV or more, the measured difference was typically a third of that, so a ranking of metals is the calculation's, and may not hold in real contacts. The 25 electron barriers that were calculated at 0.6 eV or less, with 1.5 eV or more for holes, were 0.5 eV too low on average. About a fifth of the library was added after this comparison: most of its magnets, ordered alloys and semimetals, every crystal of over 24 atoms, and those with Pr, Nd or a noble gas. Eleven electron barriers with those metals, seven of them Cr's, were then 0.77 eV off, or 0.43 without Cr on BN, which was 2.2 eV too low. Three more were stopped unfinished.", "properties": {"electron barrier": {"bar": "missed, with an error in a change of substrate of 0.63 eV, against a bar of 0.40 and 1.31 for predicting no change", "least_change_taken_as_resolved": "0.65 eV"}, "hole barrier": {"bar": "missed, with an error in a change of substrate of 0.80 eV, against a bar of 0.40 and 1.71 for predicting no change", "least_change_taken_as_resolved": "0.8 eV"}}, "failed": {"a barrier's change between two metals on one substrate": "an error of 0.44 eV, against a bar of 0.40 and 0.38 for predicting no change", "work of separation": "an error in a change of 1.04 J/m², against a bar of 0.45 and 0.54 for predicting no change"}}, "known_limit": "Against measurements of liquid metals on crystals with a gap, this method's works of separation did worse than predicting no change. They are those of ideal, clean faces, and can be many times the measured ones, above all on diamond, SiC and nitrides. Our DFT code often warns that a k-mesh, which is shifted off Γ, lacks the crystal's symmetry. For 107 bulk crystals with that warning, the HSE06 gaps were within 0.1 eV of VASP's. Its effect on the slabs is untested.", "warnings": ["Nothing tests how far the two crystals would react in time, or whether this interface could be grown. Other faces, endings or oxygen contents can give very different values."], "caution": "Some of these results are doubtful; see the notes after them.", "substrate": {"formula": "ZnPtF6", "space_group": "R-3", "lattice_lengths_A": [4.885, 4.885, 13.763], "face": "(12-32)", "cells_in_the_ending": 1, "outer_planes_before_relaxing": "F₂, F at 0.5 Å, ZnPtF₂ at 1.4 Å, F₂ at 2.1 Å (the cut goes through a plane of F₂, and leaves it partly filled, with F)", "on_the_relaxed_bare_face": "each element's outermost atom lies at a depth of 0.0 Å for F, 1.3 Å for Pt and 1.6 Å for Zn", "hse06_gap_eV": 4.27, "r2scan_rvv10_gap_without_spin_orbit_coupling_eV": 2.73, "spin_orbit_coupling_included": true, "bare_ionisation_energy_eV": 10.28, "bare_electron_affinity_eV": 6.02}, "film": {"formula": "Sb", "space_group": "R-3m", "lattice_lengths_A": [4.33, 4.33, 11.337], "face": "(01-15)", "cells_in_the_ending": 1, "outer_planes_before_relaxing": "Sb, Sb at 0.7 Å, Sb at 1.9 Å, Sb at 2.6 Å", "note": "The lattice lengths are the unstrained crystal's, and the bare levels the strained film's.", "bare_work_function_eV": 4.22}, "fit": "2 cells of Sb(01-15) on 1 of ZnPtF₆(12-32), with [12-3-1] along [2-201], in 60.9 Å² and 120 atoms; the film is strained by +1.2% and −4.9% in the plane and +1.2% along its normal", "values": {"electron_barrier_eV": 0.62, "hole_barrier_eV": 3.64, "work_of_separation_J_per_m2": 0.51, "shortest_distance_across_A": 2.68, "interface_dipole_eV": -2.43}, "standard_errors": {"electron_barrier_eV": 0.2, "hole_barrier_eV": 0.2, "interface_dipole_eV": 0.2}, "definitions": {"electron_barrier_eV": "The substrate's conduction edge less the Fermi level.", "hole_barrier_eV": "The Fermi level less the substrate's valence edge.", "work_of_separation_J_per_m2": "The energy to part the interface into two relaxed slabs, with the film still strained.", "shortest_distance_across_A": "The shortest distance between an atom of the substrate and one of the film.", "interface_dipole_eV": "How far joining raises the film's levels against the substrate's, from where a common vacuum level puts them.", "standard_errors": "Rough allowances for tied endings, a field in a slab, charge in r²SCAN's bands or a semimetal's gap on the k-mesh. They aren't statistical, and leave out the method's own error."}, "search": ["the learned potential PET-MAD, with D3's dispersion, relaxed 32 placings, and has a work of separation of 0.75 J/m² for this one", "ZnPtF₆ ends, before relaxing and in one cell of its face, in F₂, F at 0.5 Å, ZnPtF₂ at 1.4 Å, F₂ at 2.1 Å (the cut goes through a plane of F₂, and leaves it partly filled, with F)", "Sb ends, before relaxing and in one cell of its face, in Sb, Sb at 0.7 Å, Sb at 1.9 Å, Sb at 2.6 Å"], "other_endings": [], "bonding": "shortest distance across 2.68 Å (Sb–Zn, the film's atom first); contacts within 1.17 times their covalent radii and 0.7 Å of both atoms' shortest: Sb–Zn 1.6 per nm² at 2.68 Å", "structure": {"cell_A": [[7.27, 0.0, 0.0], [2.574, 8.372, 0.0], [0.0, 0.0, 44.8]], "symbols": "F F F Zn Pt F F F F F F Zn Pt F F F F F F Zn Pt F F F F F F Zn Pt F F F F F F Zn Pt F F F F F F Zn Pt F F F F F F Zn Pt F F F F F F Zn Pt F F F F F F Zn Pt F F F F F F Zn Pt F F F F F F Zn Pt F F F F F F Zn Pt F F F Sb Sb Sb Sb Sb Sb Sb Sb Sb Sb Sb Sb Sb Sb Sb Sb Sb Sb Sb Sb Sb Sb Sb Sb", "substrate_atoms": 96, "positions_from_the_learned_potential_A": [[2.33, 7.39, 6.85], [2.74, 4.72, 6.91], [7.51, 5.76, 7.52], [5.89, 6.26, 8.48], [2.11, 6.01, 8.12], [3.19, 2.42, 8.51], [6.15, 8.16, 8.28], [3.98, 6.23, 8.71], [1.09, 0.75, 8.98], [8.68, 7.39, 9.39], [1.83, 4.6, 9.5], [6.6, 0.84, 9.85], [2.9, 0.98, 9.69], [6.6, 5.56, 10.11], [6.86, 2.81, 9.99], [4.71, 1.18, 10.38], [4.44, 3.97, 10.53], [2.22, 2.17, 11.05], [5.23, 7.77, 10.91], [2.56, 4.14, 11.28], [6.21, 4.09, 11.33], [7.31, 0.45, 11.64], [2.95, 6.08, 11.6], [7.99, 4.26, 12.09], [7.71, 7.16, 12.1], [5.54, 5.39, 12.6], [5.84, 2.63, 12.55], [5.84, 7.38, 12.82], [9.5, 7.36, 12.87], [3.28, 3.7, 13.14], [3.64, 0.95, 13.15], [4.01, 7.58, 13.61], [1.14, 2.04, 13.65], [6.2, 0.3, 14.12], [1.87, 5.92, 14.13], [6.56, 2.26, 14.41], [2.93, 2.26, 14.41], [6.56, 6.96, 14.69], [6.92, 4.21, 14.7], [4.71, 2.48, 15.17], [4.42, 5.3, 15.21], [2.21, 3.56, 15.67], [2.58, 0.82, 15.68], [2.57, 5.52, 15.97], [6.21, 5.52, 15.97], [7.27, 1.85, 16.25], [2.93, 7.48, 16.26], [7.99, 5.74, 16.73], [5.13, 0.2, 16.76], [5.5, 6.83, 17.23], [5.86, 4.08, 17.24], [3.28, 0.42, 17.52], [6.92, 0.42, 17.52], [3.28, 5.12, 17.81], [3.64, 2.37, 17.82], [1.43, 0.64, 18.28], [1.14, 3.46, 18.32], [6.2, 1.72, 18.79], [9.14, 7.35, 18.8], [6.56, 3.68, 19.08], [2.93, 3.68, 19.08], [3.99, 0.01, 19.37], [6.92, 5.64, 19.38], [4.71, 3.9, 19.84], [4.42, 6.73, 19.88], [2.21, 4.99, 20.34], [2.58, 2.24, 20.35], [2.58, 6.93, 20.63], [6.21, 6.95, 20.61], [7.28, 3.28, 20.98], [0.34, 0.53, 20.95], [7.99, 7.13, 21.41], [5.17, 1.65, 21.45], [5.5, 8.23, 21.92], [5.79, 5.48, 21.85], [3.3, 1.79, 22.16], [6.95, 1.84, 22.22], [3.25, 6.49, 22.57], [3.67, 3.75, 22.5], [1.46, 1.97, 23.02], [8.43, 4.78, 23.12], [6.32, 3.13, 23.58], [6.58, 0.37, 23.48], [6.53, 5.1, 23.58], [2.98, 4.99, 23.81], [4.04, 1.34, 24.03], [7.07, 6.93, 24.14], [4.79, 5.18, 24.57], [4.59, 8.02, 24.64], [2.29, 6.23, 25.2], [2.63, 3.56, 25.08], [2.7, 8.15, 25.08], [6.39, 8.31, 25.37], [5.64, 0.26, 26.06], [3.16, 1.24, 26.67], [6.18, 6.94, 26.75], [1.48, 4.1, 37.95], [2.52, 1.49, 37.25], [5.33, 2.89, 36.09], [7.63, 4.48, 35.36], [1.84, 1.7, 34.33], [4.13, 3.29, 33.52], [6.8, 4.74, 32.05], [7.85, 2.14, 31.31], [3.31, 3.52, 30.2], [5.61, 5.14, 29.47], [7.16, 2.38, 28.48], [2.21, 3.92, 27.57], [2.77, 8.29, 37.95], [3.81, 5.68, 37.25], [6.62, 7.08, 36.09], [6.34, 0.29, 35.36], [3.13, 5.89, 34.33], [5.42, 7.48, 33.52], [5.54, 0.55, 32.06], [9.15, 6.3, 31.37], [4.66, 7.74, 30.27], [4.37, 0.92, 29.46], [8.41, 6.48, 28.56], [3.37, 8.13, 27.78]], "relaxed_positions_A": [[2.33, 7.39, 6.85], [2.74, 4.72, 6.91], [7.51, 5.76, 7.52], [5.89, 6.26, 8.48], [2.11, 6.01, 8.12], [3.19, 2.42, 8.51], [6.15, 8.16, 8.28], [3.98, 6.23, 8.71], [1.09, 0.75, 8.98], [8.68, 7.39, 9.39], [1.83, 4.6, 9.5], [6.6, 0.84, 9.85], [2.9, 0.98, 9.69], [6.6, 5.56, 10.11], [6.86, 2.81, 9.99], [4.71, 1.18, 10.38], [4.44, 3.97, 10.53], [2.22, 2.17, 11.05], [5.23, 7.77, 10.91], [2.56, 4.14, 11.28], [6.21, 4.09, 11.33], [7.31, 0.45, 11.64], [2.95, 6.08, 11.6], [7.99, 4.26, 12.09], [7.71, 7.16, 12.1], [5.54, 5.39, 12.6], [5.84, 2.63, 12.55], [5.84, 7.38, 12.82], [9.5, 7.36, 12.87], [3.28, 3.7, 13.14], [3.64, 0.95, 13.15], [4.01, 7.58, 13.61], [1.14, 2.04, 13.65], [6.2, 0.3, 14.12], [1.87, 5.92, 14.13], [6.56, 2.26, 14.41], [2.93, 2.26, 14.41], [6.56, 6.96, 14.69], [6.92, 4.21, 14.7], [4.71, 2.48, 15.17], [4.42, 5.3, 15.21], [2.21, 3.56, 15.67], [2.58, 0.82, 15.68], [2.57, 5.52, 15.97], [6.21, 5.52, 15.97], [7.27, 1.85, 16.25], [2.93, 7.48, 16.26], [7.99, 5.74, 16.73], [5.13, 0.2, 16.76], [5.5, 6.83, 17.23], [5.86, 4.08, 17.24], [3.28, 0.42, 17.52], [6.92, 0.42, 17.52], [3.28, 5.12, 17.81], [3.64, 2.37, 17.82], [1.43, 0.64, 18.28], [1.14, 3.46, 18.32], [6.2, 1.72, 18.79], [9.14, 7.35, 18.8], [6.56, 3.68, 19.08], [2.93, 3.68, 19.08], [3.99, 0.01, 19.37], [6.92, 5.64, 19.38], [4.71, 3.9, 19.84], [4.42, 6.73, 19.88], [2.21, 4.99, 20.34], [2.58, 2.24, 20.35], [2.58, 6.94, 20.66], [6.2, 6.95, 20.61], [7.25, 3.26, 20.94], [0.34, 0.52, 20.95], [7.98, 7.14, 21.38], [5.18, 1.62, 21.48], [5.5, 8.24, 21.88], [5.81, 5.49, 21.83], [3.32, 1.81, 22.2], [6.96, 1.83, 22.24], [3.26, 6.51, 22.5], [3.67, 3.76, 22.43], [1.47, 2.02, 22.98], [8.41, 4.82, 23.05], [6.33, 3.15, 23.57], [6.67, 0.42, 23.56], [6.53, 5.11, 23.6], [2.96, 5.01, 23.75], [4.07, 1.36, 23.99], [7.03, 6.93, 24.08], [4.77, 5.2, 24.5], [4.54, 8.07, 24.54], [2.27, 6.24, 25.12], [2.63, 3.58, 24.96], [2.71, 8.16, 25.27], [6.33, 8.32, 25.32], [5.56, 0.22, 26.04], [3.09, 1.26, 26.56], [6.05, 6.93, 26.62], [1.53, 4.11, 38.01], [2.57, 1.51, 37.31], [5.38, 2.91, 36.15], [7.68, 4.49, 35.42], [1.89, 1.72, 34.39], [4.18, 3.3, 33.58], [6.81, 4.77, 32.15], [7.87, 2.14, 31.42], [3.3, 3.55, 30.35], [5.56, 5.13, 29.58], [7.12, 2.41, 28.55], [2.19, 3.92, 27.72], [2.82, 8.3, 38.01], [3.86, 5.69, 37.31], [6.67, 7.09, 36.15], [6.39, 0.31, 35.42], [3.17, 5.9, 34.39], [5.47, 7.49, 33.58], [5.52, 0.58, 32.14], [9.16, 6.32, 31.45], [4.66, 7.75, 30.42], [4.31, 0.94, 29.56], [8.39, 6.49, 28.64], [3.33, 8.15, 27.87]], "largest_force_eV_per_A": 0.065}, "notes_on_the_results": {"warnings": ["ZnPtF₆'s bare levels, and so the dipole, are those of its partly filled plane, and may be far from a real surface's. So may the line-up, where the crystals hardly bond.", "The Fermi level has reached r²SCAN's own conduction band, whose carriers hold it back, so the barriers are less sure. The edges are read just behind the relaxed atoms.", "Sb has few states at its Fermi level, which its faces, strain or doping can therefore move, and it's calculated without spin–orbit coupling."]}, "run_times": ["structure search with the learned potential PET-MAD and D3 (120 atoms): 474 s on 16 vCPUs (AMD EPYC).", "r²SCAN+rVV10 potentials and edges of a bulk crystal in our DFT code (8 atoms): 7 s on 16 vCPUs (AMD EPYC).", "HSE06 band edges of a bulk crystal in our DFT code (8 atoms): 16 s on 16 vCPUs (Intel Xeon).", "r²SCAN+rVV10 relaxation of a slab in our DFT code, 3 runs (24 to 120 atoms): 57 to 269 s each on 16 vCPUs (AMD EPYC, Intel Xeon).", "r²SCAN+rVV10 single point of a slab in our DFT code, 2 runs (96 to 120 atoms): 143 to 504 s each on 60 vCPUs (AMD EPYC, Intel Xeon).", "r²SCAN+rVV10 single point of a slab in our DFT code (24 atoms): 56 s on 16 vCPUs (AMD EPYC)."]}